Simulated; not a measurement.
{"formula": "Y4Rh7Bi6", "space_group": "Im-3m", "property": "plasma frequency and Fermi velocity", "method": {"name": "r²SCAN", "program": "The DFT code and BoltzTraP2 26.3.1", "known_error": "In our tests on 28 metals, its plasma frequencies missed the measured ones by 13% in the median and were mostly too high, most of all in the magnets Fe and FeSn, at 1.7 and 2.6 times the measured."}, "notes": ["BoltzTraP2 interpolated the bands from 35 irreducible k-points. The sums over the Fermi surface are at 300 K, without spin–orbit coupling. The plasma frequency is Drude's, unscreened. All electrons are taken to have one mean free path λ, which isn't calculated. Correlations that make electrons heavier are left out."], "values": {"plasma_frequency_eV": 2.71, "rms_fermi_velocity_1e5_m_per_s": 3.62, "resistivity_times_mean_free_path_1e-16_ohm_m2": 24.7}, "structure": {"cell": {"a": 8.932}, "sites": [["Y", "8c", 0.25, 0.25, 0.25], ["Rh", "2a", 0, 0, 0], ["Rh", "12d", 0.25, 0, 0.5], ["Bi", "12e", 0.3151, 0, 0]], "relaxed_in": "r²SCAN", "starting_structure": "a guess, made by putting other elements into a known structure and scaling its cell"}, "ground_state": {"method": "r²SCAN", "program": "dft", "energy_above_hull_meV_per_atom": 6, "magnetic_order": "none"}, "notes_on_the_results": {"notes": ["On their own k-mesh, these sums have 0.45 states per eV and atom at the Fermi level."]}, "run_times": {"this_property": ["r²SCAN single point with band energies (17 atoms, 5×5×5 k-mesh, bands at 16 k-points): 30 s on 4 vCPUs (Intel Xeon).", "r²SCAN single point with band energies, 2 runs (17 atoms, 5×5×5 k-mesh): 24 s (bands at 35 k-points) and 47 s (bands at 320 k-points) on 16 vCPUs (Intel Xeon).", "BoltzTraP2, band interpolation and Boltzmann transport, 2 runs (17 atoms): 3 s (8 bands, 16 irreducible k-points) and 3 s (7 bands, 35 irreducible k-points) on 4 vCPUs (AMD EPYC).", "Together these used 21 vCPU-minutes."]}}